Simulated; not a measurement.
{"material": "P-4m2 InGaP₂(112) [zincblende (110)] on P31c Si₃N₄(10-10)", "family": "junctions of semiconductors and insulators", "design": {"substrate": "Si3N4 P31c", "film": "InGaP2", "fit": 1}, "method": "One abrupt interface between two stoichiometric slabs in vacuum, at 0 K, with the film strained to the substrate. Indices are on the axes of each space group's standard setting. Each crystal was relaxed beforehand in r²SCAN+rVV10 in VASP. The learned potential PET-MAD ranked its faces and endings, and with D3 chose the arrangement, and but for magnetic metals and some other magnets set the film's thinning and inner displacements and each slab's far face, which DFT holds as they are. r²SCAN+rVV10 in our DFT code (PAW, 480 eV, dipole correction) relaxed up to 6 Å on each side of the interface, and the same atoms of each slab alone, for up to three pairs of endings. The values are those of the pair with the highest work of separation less the cost of its two cuts, which is the potential's less what the bare slabs gain in DFT. Band edges are those of the unstrained bulk crystals in HSE06, plus any spin–orbit shift from r²SCAN in VASP, lined up by the atoms' potentials in each slab's middle, and followed to the interface along any field there.", "check_against_measurements": {"summary": "The valence offsets were compared with published measurements on 103 pairs, whatever face was measured, and the conduction offsets on 40, many of them derived from measured gaps. They were 0.91 and 0.93 eV off (root mean square). Half of the valence offsets were within 0.38 eV, but 19 missed by over 1 eV, and the worst by 3.9 eV. Sorted afterwards, those with a face that is said to be made neutral by a partly filled plane, or with a warning of a field, did no better than predicting no change, and those with a gap of over 6 eV were about 1.2 eV off. The work and the dipole are unchecked. About a fifth of the library was added after this comparison: most of its magnets, ordered alloys and semimetals, every crystal of over 24 atoms, and those with Pr, Nd or a noble gas.", "properties": {"valence offset": {"bar": "missed, with a mean error in a change of 0.92 eV, against a bar of 0.35 and 1.76 for predicting no change", "least_change_taken_as_resolved": "0.95 eV"}, "conduction offset": {"bar": "missed, with a mean error in a change of 0.70 eV, against a bar of 0.35 and 1.42 for predicting no change", "least_change_taken_as_resolved": "0.95 eV"}}}, "warnings": ["Only those faces of Si₃N₄ that have small cells were tried, so it may have one of lower energy.", "InGaP₂ is a small ordered cell, which stands for a crystal whose mixed atoms are usually disordered. Its gap and band edges may differ from a random one's by a few tenths of an eV.", "Nothing tests how far the two crystals would react in time, or whether this interface could be grown. Other faces, endings or oxygen contents can give very different values."], "caution": "Some of these results are doubtful; see the notes after them.", "substrate": {"formula": "Si3N4", "space_group": "P31c", "lattice_lengths_A": [7.744, 7.744, 5.614], "face": "(10-10)", "cells_in_the_ending": 1, "outer_planes_before_relaxing": "Si, SiN at 0.7 Å, N₄ at 1.2 Å, Si at 1.7 Å (the cut goes through a plane of Si₂, and leaves it partly filled, with Si)", "on_the_relaxed_bare_face": "each element's outermost atom lies at a depth of 0.0 Å for Si and 0.1 Å for N", "hse06_gap_eV": 6.14, "r2scan_rvv10_gap_without_spin_orbit_coupling_eV": 5.31, "spin_orbit_coupling_included": false, "bare_ionisation_energy_eV": 6.66, "bare_electron_affinity_eV": 0.52}, "film": {"formula": "InGaP2", "space_group": "P-4m2", "lattice_lengths_A": [3.985, 3.985, 5.709], "face": "(112)", "cells_in_the_ending": 1, "outer_planes_before_relaxing": "InGaP₂, InGaP₂ at 2.1 Å", "on_the_relaxed_bare_face": "each element's outermost atom lies at a depth of 0.0 Å for P, 0.7 Å for In and 0.8 Å for Ga", "note": "The lattice lengths are the unstrained crystal's, and the bare levels the strained film's.", "hse06_gap_eV": 1.78, "r2scan_rvv10_gap_without_spin_orbit_coupling_eV": 1.39, "spin_orbit_coupling_included": true, "bare_ionisation_energy_eV": 5.51, "bare_electron_affinity_eV": 3.73}, "fit": "1 cell of InGaP₂(112) on 1 of Si₃N₄(10-10), with [1-10] along [0001], in 43.5 Å² and 128 atoms; the film is strained by −0.4% and −3.5% in the plane and +1.1% along its normal", "values": {"valence_offset_eV": 1.63, "conduction_offset_eV": -2.73, "work_of_separation_J_per_m2": 1.67, "shortest_distance_across_A": 2.22, "interface_dipole_eV": 0.48, "alignment": "straddling (type I), with the lower conduction edge in InGaP₂ and the higher valence edge in InGaP₂"}, "standard_errors": {}, "definitions": {"valence_offset_eV": "The film's valence edge less the substrate's.", "conduction_offset_eV": "The film's conduction edge less the substrate's.", "work_of_separation_J_per_m2": "The energy to part the interface into two relaxed slabs, with the film still strained.", "shortest_distance_across_A": "The shortest distance between an atom of the substrate and one of the film.", "interface_dipole_eV": "How far joining raises the film's levels against the substrate's, from where a common vacuum level puts them."}, "search": ["the learned potential PET-MAD, with D3's dispersion, relaxed 64 placings of 2 pairs of endings, and has a work of separation of 1.69 J/m² for this one", "Si₃N₄ ends, before relaxing and in one cell of its face, in Si, SiN at 0.7 Å, N₄ at 1.2 Å, Si at 1.7 Å (the cut goes through a plane of Si₂, and leaves it partly filled, with Si)", "InGaP₂ ends, before relaxing and in one cell of its face, in InGaP₂, InGaP₂ at 2.1 Å", "InGaP₂'s indices are on its ordered cell's axes, and its (112) is the (110) face of its parent zincblende"], "other_endings": ["in the same DFT with Si₃N₄ ending in N₂, Si₂N at 0.5 Å, Si at 1.1 Å, Si at 1.7 Å (the cut goes through a plane of N₄, and leaves it partly filled, with N₂), which ranks 0.34 J/m² behind: valence offset +1.82 eV, conduction offset −2.54 eV, dipole −1.11 eV and work of separation 1.57 J/m², with a bare ionisation energy of 8.44 eV for Si₃N₄ and P–N nearest across (its joined cell's furthest atom, of Ga, moved 0.81 Å; less sure, for a rearranged bare slab)"], "bonding": "shortest distance across 2.22 Å (P–Si, the film's atom first); contacts within 1.17 times their covalent radii and 0.7 Å of both atoms' shortest: P–Si 2.3 per nm² at 2.22 Å, In–N 2.3 per nm² at 2.23 Å", "structure": {"cell_A": [[5.614, 0.0, 0.0], [0.0, 7.744, 0.0], [0.0, 0.0, 56.0]], "symbols": "Si Si N N N N N Si Si Si Si N N N N N N Si Si Si Si N N N N N Si Si Si Si N N N N N Si Si Si Si N N N N N N Si Si Si Si N N N N N Si Si Si Si N N N N N Si Si Si Si N N N N N N Si Si Si Si N N N N N Si Si P In Ga P P In Ga P P In Ga P P In Ga P P In Ga P P In Ga P P In Ga P P In Ga P P In Ga P P In Ga P P In Ga P", "substrate_atoms": 84, "positions_from_the_learned_potential_A": [[5.57, 0.75, 7.31], [2.64, 2.34, 7.93], [1.6, 1.05, 7.45], [4.28, 1.63, 7.78], [2.19, 3.83, 7.58], [0.08, 6.88, 7.8], [2.95, 6.31, 8.16], [1.68, 7.31, 8.41], [4.45, 6.42, 8.92], [4.41, 1.58, 9.6], [2.66, 4.72, 8.9], [4.35, 4.86, 9.59], [2.89, 2.3, 9.75], [1.59, 7.73, 10.08], [4.46, 7.7, 10.09], [0.17, 2.43, 10.09], [1.47, 4.97, 10.21], [5.58, 4.11, 10.52], [1.6, 1.61, 10.61], [1.62, 6.41, 11.16], [4.44, 7.4, 11.77], [0.22, 6.51, 12.18], [3.02, 6.5, 12.16], [5.3, 3.87, 12.26], [1.53, 1.69, 12.33], [4.34, 1.16, 12.64], [5.61, 2.3, 12.91], [5.61, 5.22, 13.29], [2.81, 1.35, 13.46], [2.81, 6.17, 13.84], [1.53, 5.03, 14.11], [4.34, 5.56, 14.42], [2.49, 7.74, 14.49], [0.22, 2.66, 14.59], [3.02, 2.63, 14.61], [1.64, 3.56, 15.03], [4.45, 2.56, 15.61], [4.45, 5.5, 16.15], [2.81, 0.22, 16.18], [4.34, 1.03, 16.42], [3.02, 6.32, 16.71], [1.64, 3.87, 16.73], [4.45, 3.87, 16.73], [0.22, 6.32, 16.75], [1.53, 1.03, 17.03], [5.61, 0.22, 17.28], [1.64, 5.5, 17.31], [1.64, 2.56, 17.85], [4.45, 3.56, 18.43], [0.22, 2.63, 18.84], [3.02, 2.66, 18.86], [5.3, 0.0, 18.96], [1.53, 5.56, 19.04], [4.34, 5.03, 19.34], [5.61, 6.17, 19.61], [5.61, 1.35, 20.0], [2.81, 5.22, 20.16], [2.81, 2.3, 20.55], [1.53, 1.16, 20.82], [4.36, 1.73, 21.14], [2.5, 3.88, 21.22], [0.21, 6.51, 21.29], [3.03, 6.5, 21.29], [1.64, 7.41, 21.69], [4.43, 6.43, 22.3], [4.41, 1.64, 22.88], [2.79, 4.1, 22.92], [4.29, 4.96, 23.24], [2.96, 2.44, 23.39], [1.62, 7.72, 23.35], [4.43, 7.74, 23.39], [0.06, 2.39, 23.79], [1.55, 4.88, 23.82], [5.53, 4.59, 24.45], [1.61, 1.58, 23.94], [1.65, 6.44, 24.52], [4.44, 7.31, 25.07], [0.12, 6.25, 25.33], [2.9, 6.79, 25.61], [5.22, 3.81, 25.95], [1.46, 1.49, 25.65], [4.33, 1.0, 26.08], [5.47, 2.2, 25.62], [2.65, 0.58, 26.48], [2.02, 7.17, 48.69], [0.88, 1.51, 47.98], [0.95, 5.29, 47.93], [2.26, 3.49, 48.5], [4.79, 5.26, 46.43], [3.31, 7.27, 46.47], [3.35, 3.41, 46.38], [4.76, 1.55, 46.21], [1.98, 3.35, 44.42], [0.52, 5.38, 44.29], [0.56, 1.48, 44.29], [2.02, 7.38, 44.26], [4.77, 1.43, 42.38], [3.32, 3.45, 42.3], [3.34, 7.32, 42.29], [4.77, 5.47, 42.2], [1.97, 7.26, 40.36], [0.51, 1.54, 40.27], [0.53, 5.41, 40.27], [1.97, 3.56, 40.18], [4.77, 5.35, 38.33], [3.32, 7.37, 38.24], [3.34, 3.5, 38.24], [4.77, 1.65, 38.15], [1.97, 3.44, 36.31], [0.51, 5.46, 36.22], [0.53, 1.59, 36.21], [1.97, 7.48, 36.12], [4.77, 1.53, 34.28], [3.32, 3.55, 34.19], [3.34, 7.42, 34.19], [4.77, 5.57, 34.1], [2.0, 7.34, 32.25], [0.56, 1.62, 32.22], [0.51, 5.52, 32.1], [1.94, 3.69, 32.11], [4.9, 5.41, 30.0], [3.39, 7.36, 30.13], [3.28, 3.73, 30.17], [4.62, 1.79, 30.24], [2.26, 3.43, 28.1], [0.46, 5.14, 27.54], [0.81, 1.86, 28.87], [1.66, 7.54, 28.3]], "relaxed_positions_A": [[5.57, 0.75, 7.31], [2.64, 2.34, 7.93], [1.6, 1.05, 7.45], [4.28, 1.63, 7.78], [2.19, 3.83, 7.58], [0.08, 6.88, 7.8], [2.95, 6.31, 8.16], [1.68, 7.31, 8.41], [4.45, 6.42, 8.92], [4.41, 1.58, 9.6], [2.66, 4.72, 8.9], [4.35, 4.86, 9.59], [2.89, 2.3, 9.75], [1.59, 7.73, 10.08], [4.46, 7.7, 10.09], [0.17, 2.43, 10.09], [1.47, 4.97, 10.21], [5.58, 4.11, 10.52], [1.6, 1.61, 10.61], [1.62, 6.41, 11.16], [4.44, 7.4, 11.77], [0.22, 6.51, 12.18], [3.02, 6.5, 12.16], [5.3, 3.87, 12.26], [1.53, 1.69, 12.33], [4.34, 1.16, 12.64], [5.61, 2.3, 12.91], [5.61, 5.22, 13.29], [2.81, 1.35, 13.46], [2.81, 6.17, 13.84], [1.53, 5.03, 14.11], [4.34, 5.56, 14.42], [2.49, 7.74, 14.49], [0.22, 2.66, 14.59], [3.02, 2.63, 14.61], [1.64, 3.56, 15.03], [4.45, 2.56, 15.61], [4.45, 5.5, 16.15], [2.81, 0.22, 16.18], [4.34, 1.03, 16.42], [3.02, 6.32, 16.71], [1.64, 3.87, 16.73], [4.45, 3.87, 16.73], [0.22, 6.32, 16.75], [1.53, 1.03, 17.03], [5.61, 0.22, 17.28], [1.64, 5.5, 17.31], [1.64, 2.56, 17.85], [4.45, 3.56, 18.43], [0.22, 2.63, 18.84], [3.02, 2.66, 18.86], [5.3, 0.0, 18.96], [1.53, 5.56, 19.04], [4.34, 5.03, 19.34], [5.61, 6.17, 19.61], [5.61, 1.35, 20.0], [2.81, 5.22, 20.16], [2.81, 2.3, 20.55], [1.53, 1.16, 20.82], [4.36, 1.72, 21.14], [2.5, 3.88, 21.22], [0.21, 6.51, 21.29], [3.03, 6.5, 21.29], [1.63, 7.41, 21.7], [4.43, 6.42, 22.31], [4.41, 1.64, 22.88], [2.78, 4.1, 22.92], [4.28, 4.96, 23.25], [2.96, 2.44, 23.39], [1.62, 7.72, 23.36], [4.42, 7.74, 23.4], [0.06, 2.4, 23.79], [1.54, 4.88, 23.82], [5.53, 4.58, 24.46], [1.61, 1.58, 23.94], [1.65, 6.45, 24.54], [4.44, 7.31, 25.08], [0.12, 6.25, 25.34], [2.9, 6.8, 25.62], [5.23, 3.81, 25.97], [1.46, 1.49, 25.66], [4.33, 1.0, 26.09], [5.47, 2.2, 25.63], [2.66, 0.59, 26.51], [2.02, 7.18, 48.71], [0.88, 1.51, 48.0], [0.95, 5.3, 47.95], [2.26, 3.5, 48.52], [4.79, 5.27, 46.45], [3.31, 7.28, 46.49], [3.35, 3.41, 46.4], [4.76, 1.56, 46.23], [1.97, 3.36, 44.44], [0.52, 5.39, 44.31], [0.56, 1.48, 44.3], [2.02, 7.38, 44.28], [4.77, 1.44, 42.4], [3.32, 3.46, 42.31], [3.34, 7.33, 42.31], [4.77, 5.48, 42.22], [1.97, 7.27, 40.38], [0.51, 1.55, 40.29], [0.53, 5.42, 40.29], [1.97, 3.56, 40.2], [4.77, 5.36, 38.35], [3.32, 7.38, 38.26], [3.34, 3.51, 38.26], [4.77, 1.65, 38.17], [1.97, 3.45, 36.32], [0.51, 5.47, 36.24], [0.53, 1.6, 36.23], [1.97, 7.49, 36.14], [4.77, 1.54, 34.3], [3.32, 3.56, 34.21], [3.34, 7.43, 34.21], [4.77, 5.58, 34.12], [2.0, 7.34, 32.26], [0.55, 1.62, 32.23], [0.5, 5.52, 32.12], [1.94, 3.69, 32.12], [4.91, 5.4, 30.01], [3.39, 7.36, 30.15], [3.27, 3.74, 30.18], [4.61, 1.8, 30.24], [2.28, 3.43, 28.09], [0.46, 5.13, 27.56], [0.81, 1.87, 28.87], [1.66, 7.54, 28.32]], "largest_force_eV_per_A": 0.051}, "notes_on_the_results": {"warnings": ["Alone, the slab of Si₃N₄ has states deep in its gap, as a face that isn't fully reconstructed does. Its bare levels, the dipole and the work may therefore be far from a real surface's, and so may the line-up where the crystals hardly bond."]}, "run_times": ["structure search with the learned potential PET-MAD and D3 (128 atoms): 690 s on 16 vCPUs (AMD EPYC).", "r²SCAN+rVV10 potentials and edges of a bulk crystal in our DFT code, 2 runs (4 to 28 atoms): 5 to 8 s each on 16 vCPUs (AMD EPYC).", "HSE06 band edges of a bulk crystal in our DFT code, 2 runs (4 to 28 atoms): 8 to 12 s each on 16 vCPUs (AMD EPYC).", "r²SCAN+rVV10 relaxation of a slab in our DFT code, 5 runs (44 to 128 atoms): 49 to 392 s each on 16 vCPUs (AMD EPYC, Intel Xeon).", "r²SCAN+rVV10 single point of a slab in our DFT code, 5 runs (44 to 128 atoms): 34 to 172 s each on 16 vCPUs (AMD EPYC, Intel Xeon)."]}